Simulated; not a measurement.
{"formula": "RaRuF6", "space_group": "R-3m", "property": "orbital make-up of the electronic states", "method": {"name": "r²SCAN, with Löwdin's projections of the states", "program": "our DFT code", "known_error": "In our tests on 61 crystals, our DFT code and VASP agreed within 0.05 eV on a centre and 1 point on a share nine times in ten, but another choice of orbitals often changes a share by 10 to 60% of itself, and typically moves a centre by 0.1 eV, or by 0.3 for an early metal's d and 0.7 for a metal's p."}, "notes": ["Our DFT code projects the states on free atoms' orbitals, made orthogonal by Löwdin's method, and our own script averages over energy, so counts and shares are approximate.", "A shell's centre is the mean energy of the middle 80% of its filled states, over all its element's atoms, and its marks are the means around their 10% and 90% points. Its count includes its share of the bonds, so a formally empty shell has one too.", "What a shell has below the lowest energy that is counted, as in the 2s bands of N, O and F, is left out, so its count can be short.", "Energies are from the valence-band top, and states are counted down to −12 eV. A shell may have gaps between its marks, so its centre is a mean and needn't be a level. Weight in a distant band can pull a mark far out, and the centre too.", "The shares of the highest filled and the lowest empty state are means over any states that are degenerate with them. Those within 0.3 eV can differ, since a flatter band nearby can outweigh that state.", "The rest of the states lies in shells that aren't named, such as most elements' outer s, or in no orbital, as between the atoms. Most metals' empty p shells aren't projected on, so their neighbours' counts and shares take in part of that weight.", "The empty d shell of Ra is projected on for the shares, and not for the counts.", "The d shell of Ra is wide enough to take in part of the neighbours' states, so its weight in the filled states can be too high.", "The values leave out spin–orbit coupling.", "The remaining notes are on the crystal's structure and ground state.", "Nearly all the compounds of Ra from which the hull is built are copies of like elements' compounds, so a missing competing phase is likelier than usual.", "The magnetic orders were compared without spin–orbit coupling, which is strong on Ru, and can change which is lowest.", "r²SCAN can choose the wrong magnetic order, or give one to a crystal that really has none."], "caution": "The crystal's structure or ground state is in some doubt; see the notes after the results.", "structure": {"cell": {"a": 7.645, "c": 7.303}, "sites": [["Ra", "3a", 0, 0, 0], ["Ru", "3b", 0, 0, 0.5], ["F", "18h", 0.1174, 0.8826, 0.6554]], "relaxed_in": "r²SCAN", "starting_structure": "a guess, made by putting other elements into another crystal's structure, with its cell estimated from like compounds, by learned potentials and a fit to DFT's volumes"}, "values": {"filled_shells": {"Ru 4d": {"electrons_per_atom": 5.6, "centre_eV": -4.15, "lower_mark_eV": -7.1, "upper_mark_eV": -0.3}, "F 2p": {"electrons_per_atom": 5.6, "centre_eV": -4.81, "lower_mark_eV": -6.8, "upper_mark_eV": -3.4}}, "shares_within_0.3_eV_of_the_valence_band_top_percent": {"Ru 4d": 71, "F 2p": 27, "Ra 6d": 1, "the rest": 2}, "shares_within_0.3_eV_of_the_conduction_band_bottom_percent": {"Ru 4d": 75, "F 2p": 23, "Ra 6d": 1, "the rest": 1}, "shares_of_the_highest_filled_state_percent": {"Ru 4d": 70, "F 2p": 29, "the rest": 1}, "shares_of_the_lowest_empty_state_percent": {"Ru 4d": 77, "F 2p": 20, "Ra 6d": 2, "the rest": 1}}, "ground_state": {"method": "r²SCAN", "program": "our DFT code", "energy_above_hull_meV_per_atom": 0, "magnetic_order": "antiferromagnetic", "kind_of_order_is_decided_in_this_method": false}, "notes_on_the_results": {"notes": ["The remaining notes are on the crystal's structure and ground state.", "The magnetic order is undecided, since the lowest states are too close to rank with confidence.", "Without a U, the gap in r²SCAN of a compound with moments on an open d shell can be several times too narrow."]}, "run_times": {"this_property": ["Our DFT code, r²SCAN single point with density of states, 2 runs (16 atoms, 120 k-points, 864-point k-mesh for the density of states, spin-polarised): 66 to 78 s each on 16 vCPUs (Intel Xeon).", "Of these, the runs added for the analysis of the shells (methods run: r²SCAN) used 21 vCPU-minutes.", "Of these, the runs added for the analysis of the band edges (methods run: r²SCAN) used 18 vCPU-minutes.", "A calculation may also rest on runs that weren't added for it."]}}